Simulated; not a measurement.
{"material": "R-3m RbLuO₂(0001) on F-43m LiZnP(110)", "family": "junctions of semiconductors and insulators", "design": {"substrate": "LiZnP", "film": "RbLuO2", "fit": 1}, "method": "One abrupt interface between two stoichiometric slabs in vacuum, at 0 K, with the film strained to the substrate. Indices are on the axes of each space group's standard setting. Each crystal was relaxed beforehand in r²SCAN+rVV10 in VASP. The learned potential PET-MAD ranked its faces and endings, and with D3 chose the arrangement, and but for magnetic metals and some other magnets set the film's thinning and inner displacements and each slab's far face, which DFT holds as they are. r²SCAN+rVV10 in our DFT code (PAW, 480 eV, dipole correction) relaxed up to 6 Å on each side of the interface, and the same atoms of each slab alone, for up to three pairs of endings. The values are those of the pair with the highest work of separation less the cost of its two cuts, which is the potential's less what the bare slabs gain in DFT. Band edges are those of the unstrained bulk crystals in HSE06, plus any spin–orbit shift from r²SCAN in VASP, lined up by the atoms' potentials in each slab's middle, and followed to the interface along any field there.", "check_against_measurements": {"summary": "The valence offsets were compared with published measurements on 103 pairs, whatever face was measured, and the conduction offsets on 40, many of them derived from measured gaps. They were 0.91 and 0.93 eV off (root mean square). Half of the valence offsets were within 0.38 eV, but 19 missed by over 1 eV, and the worst by 3.9 eV. Sorted afterwards, those with a face that is said to be made neutral by a partly filled plane, or with a warning of a field, did no better than predicting no change, and those with a gap of over 6 eV were about 1.2 eV off. The work and the dipole are unchecked. About a fifth of the library was added after this comparison: most of its magnets, ordered alloys and semimetals, every crystal of over 24 atoms, and those with Pr, Nd or a noble gas.", "properties": {"valence offset": {"bar": "missed, with a mean error in a change of 0.92 eV, against a bar of 0.35 and 1.76 for predicting no change", "least_change_taken_as_resolved": "0.95 eV"}, "conduction offset": {"bar": "missed, with a mean error in a change of 0.70 eV, against a bar of 0.35 and 1.42 for predicting no change", "least_change_taken_as_resolved": "0.95 eV"}}}, "known_limit": "Where our DFT code holds a lanthanide's 4f shell in the core, it uses pslibrary's PAW files with an added f projector. That projector was set by agreement with VASP, so a repeat in VASP isn't wholly independent. Our DFT code often warns that a k-mesh, which is shifted off Γ, lacks the crystal's symmetry. For 107 bulk crystals with that warning, the HSE06 gaps were within 0.1 eV of VASP's. Its effect on the slabs is untested.", "warnings": ["The 4f electrons of Lu are held in the core, as for a trivalent atom, by pslibrary's PAW files with an added f projector that was set by agreement with VASP.", "Nothing tests how far the two crystals would react in time, or whether this interface could be grown. Other faces, endings or oxygen contents can give very different values."], "caution": "Some of these results are doubtful; see the notes after them.", "substrate": {"formula": "LiZnP", "space_group": "F-43m", "lattice_lengths_A": [5.689, 5.689, 5.689], "face": "(110)", "cells_in_the_ending": 1, "outer_planes_before_relaxing": "LiZnP, LiZnP at 2.0 Å", "on_the_relaxed_bare_face": "each element's outermost atom lies at a depth of 0.0 Å for Li, 0.2 Å for P and 0.7 Å for Zn", "hse06_gap_eV": 1.85, "r2scan_rvv10_gap_without_spin_orbit_coupling_eV": 1.52, "spin_orbit_coupling_included": true, "bare_ionisation_energy_eV": 4.46, "bare_electron_affinity_eV": 2.61}, "film": {"formula": "RbLuO2", "space_group": "R-3m", "lattice_lengths_A": [3.366, 3.366, 19.334], "face": "(0001)", "cells_in_the_ending": 2, "outer_planes_before_relaxing": "Rb, O₂ at 2.1 Å", "on_the_relaxed_bare_face": "each element's outermost atom lies at a depth of 0.0 Å for Rb, 1.8 Å for O and 2.9 Å for Lu", "note": "The lattice lengths are the unstrained crystal's, and the bare levels the strained film's.", "hse06_gap_eV": 5.17, "r2scan_rvv10_gap_without_spin_orbit_coupling_eV": 4.17, "spin_orbit_coupling_included": true, "bare_ionisation_energy_eV": 2.02, "bare_electron_affinity_eV": -3.15}, "fit": "10 cells of RbLuO₂(0001) on 4 of LiZnP(110), with [1-100] along [001], in 91.6 Å² and 252 atoms; the film is strained by −2.4% and −4.4% in the plane and +1.5% along its normal", "values": {"valence_offset_eV": 1.03, "conduction_offset_eV": 4.35, "work_of_separation_J_per_m2": 0.25, "shortest_distance_across_A": 3.57, "interface_dipole_eV": -1.41, "alignment": "staggered (type II), with the lower conduction edge in LiZnP and the higher valence edge in RbLuO₂"}, "standard_errors": {}, "definitions": {"valence_offset_eV": "The film's valence edge less the substrate's.", "conduction_offset_eV": "The film's conduction edge less the substrate's.", "work_of_separation_J_per_m2": "The energy to part the interface into two relaxed slabs, with the film still strained.", "shortest_distance_across_A": "The shortest distance between an atom of the substrate and one of the film.", "interface_dipole_eV": "How far joining raises the film's levels against the substrate's, from where a common vacuum level puts them."}, "search": ["the learned potential PET-MAD, with D3's dispersion, relaxed 32 placings, and has a work of separation of 0.57 J/m² for this one", "LiZnP ends, before relaxing and in one cell of its face, in LiZnP, LiZnP at 2.0 Å", "RbLuO₂(0001) is made neutral by a partly filled outer plane, and ends, before relaxing and in 2 cells of its face, in Rb, O₂ at 2.1 Å"], "other_endings": [], "bonding": "shortest distance across 3.57 Å (Rb–P, the film's atom first); contacts within 1.17 times their covalent radii and 0.7 Å of both atoms' shortest: Rb–P 4.4 per nm² at 3.57–3.79 Å, Rb–Zn 2.2 per nm² at 3.95–3.99 Å, Rb–Li 2.2 per nm² at 3.97–4.00 Å", "structure": {"cell_A": [[0.0, 5.689, 0.0], [-16.092, 0.0, 0.0], [0.0, 0.0, 56.0]], "symbols": "Li Zn P Li Zn P Li Zn P Li Zn P Li Zn P Li Zn P Li Zn P Li Zn P Li Zn P Li Zn P Li Zn P Li Zn P Li Zn P Li Zn P Li Zn P Li Zn P Li Zn P Li Zn P Li Zn P Li Zn P Li Zn P Li Zn P Li Zn P Li Zn P Li Zn P Li Zn P Li Zn P Li Zn P Li Zn P Li Zn P Li Zn P Li Zn P Li Zn P Li Zn P Li Zn P Li Zn P Li Zn P Li Zn P Li Zn P Li Zn P Li Zn P Li Zn P Li Zn P Li Zn P Rb O O Lu Lu O O Rb Rb O O Lu Lu O O Rb Rb O O Lu Lu O O Rb Rb O O Lu Lu O O Rb Rb O O Lu Lu O O Rb Rb O O Lu Lu O O Rb Rb O O Lu Lu O O Rb Rb O O Lu Lu O O Rb Rb O O Lu Lu O O Rb Rb O O Lu Lu O O Rb Rb O O Lu Lu O O Rb Rb O O Lu Lu O O Rb Rb O O Lu Lu O O Rb Rb O O Lu Lu O O Rb Rb O O Lu Lu O O Rb", "substrate_atoms": 132, "positions_from_the_learned_potential_A": [[-12.07, 5.63, 6.52], [-12.07, 2.5, 7.15], [-10.06, 1.41, 6.71], [-10.06, 2.89, 8.81], [-10.06, 0.05, 8.7], [-12.07, 4.3, 8.7], [-12.07, 5.68, 10.74], [-12.07, 2.83, 10.75], [-10.06, 1.42, 10.76], [-10.06, 2.84, 12.75], [-10.06, 0.0, 12.75], [-12.07, 4.27, 12.75], [-12.07, 0.0, 14.76], [-12.07, 2.84, 14.76], [-10.06, 1.42, 14.76], [-10.06, 2.84, 16.77], [-10.06, 0.0, 16.77], [-12.07, 4.27, 16.77], [-12.07, 0.0, 18.78], [-12.07, 2.84, 18.78], [-10.06, 1.42, 18.78], [-10.06, 2.84, 20.8], [-10.06, 0.0, 20.8], [-12.07, 4.27, 20.8], [-12.07, 0.0, 22.77], [-12.07, 2.84, 22.76], [-10.06, 1.43, 22.81], [-10.06, 2.92, 24.72], [-10.06, 0.08, 24.83], [-12.07, 4.33, 24.83], [-12.06, 5.65, 26.87], [-12.07, 2.57, 26.4], [-10.05, 1.46, 26.89], [-8.04, 5.63, 6.52], [-8.05, 2.5, 7.15], [-6.03, 1.41, 6.71], [-6.03, 2.89, 8.81], [-6.03, 0.05, 8.7], [-8.05, 4.3, 8.7], [-8.04, 5.68, 10.74], [-8.05, 2.83, 10.75], [-6.03, 1.42, 10.76], [-6.03, 2.84, 12.75], [-6.03, 0.0, 12.75], [-8.05, 4.27, 12.75], [-8.05, 0.0, 14.76], [-8.05, 2.84, 14.76], [-6.03, 1.42, 14.76], [-6.03, 2.84, 16.77], [-6.03, 0.0, 16.77], [-8.05, 4.27, 16.77], [-8.05, 0.0, 18.78], [-8.05, 2.84, 18.78], [-6.03, 1.42, 18.78], [-6.03, 2.84, 20.8], [-6.03, 0.0, 20.8], [-8.05, 4.27, 20.8], [-8.04, 0.01, 22.77], [-8.05, 2.84, 22.76], [-6.03, 1.43, 22.81], [-6.03, 2.92, 24.72], [-6.04, 0.08, 24.84], [-8.04, 4.33, 24.83], [-8.04, 5.67, 26.86], [-8.05, 2.58, 26.39], [-6.04, 1.47, 26.91], [-4.02, 5.63, 6.52], [-4.02, 2.5, 7.15], [-2.01, 1.41, 6.71], [-2.01, 2.89, 8.81], [-2.01, 0.05, 8.7], [-4.02, 4.3, 8.7], [-4.02, 5.68, 10.74], [-4.02, 2.83, 10.75], [-2.01, 1.42, 10.76], [-2.01, 2.84, 12.75], [-2.01, 0.0, 12.75], [-4.02, 4.27, 12.75], [-4.02, 0.0, 14.76], [-4.02, 2.84, 14.76], [-2.01, 1.42, 14.76], [-2.01, 2.84, 16.77], [-2.01, 0.0, 16.77], [-4.02, 4.27, 16.77], [-4.02, 0.0, 18.78], [-4.02, 2.84, 18.78], [-2.01, 1.42, 18.78], [-2.01, 2.84, 20.8], [-2.01, 0.0, 20.8], [-4.02, 4.27, 20.8], [-4.02, 0.01, 22.77], [-4.02, 2.84, 22.76], [-2.01, 1.43, 22.81], [-2.01, 2.92, 24.72], [-2.01, 0.07, 24.83], [-4.02, 4.33, 24.83], [-4.03, 5.66, 26.86], [-4.03, 2.58, 26.39], [-2.02, 1.45, 26.89], [-16.09, 5.63, 6.52], [-16.09, 2.5, 7.15], [-14.08, 1.41, 6.71], [-14.08, 2.89, 8.81], [-14.08, 0.05, 8.7], [-16.09, 4.3, 8.7], [-16.09, 5.68, 10.74], [-16.09, 2.83, 10.75], [-14.08, 1.42, 10.76], [-14.08, 2.84, 12.75], [-14.08, 0.0, 12.75], [0.0, 4.27, 12.75], [-16.09, 0.0, 14.76], [0.0, 2.84, 14.76], [-14.08, 1.42, 14.76], [-14.08, 2.84, 16.77], [-14.08, 0.0, 16.77], [-16.09, 4.27, 16.77], [0.0, 0.0, 18.78], [-16.09, 2.84, 18.78], [-14.08, 1.42, 18.78], [-14.08, 2.84, 20.8], [-14.08, 0.0, 20.8], [0.0, 4.27, 20.8], [-16.09, 0.0, 22.77], [-0.0, 2.84, 22.76], [-14.08, 1.43, 22.81], [-14.08, 2.92, 24.72], [-14.08, 0.07, 24.83], [-0.0, 4.32, 24.83], [-0.0, 5.64, 26.89], [-0.0, 2.57, 26.4], [-14.08, 1.44, 26.89], [-1.39, 2.4, 49.48], [-1.39, 4.15, 47.52], [-15.87, 1.4, 47.58], [-1.39, 0.38, 46.47], [-15.87, 3.25, 46.36], [-1.39, 2.26, 45.2], [-15.87, 5.15, 45.23], [-15.87, 1.32, 43.14], [-1.38, 4.17, 43.14], [-15.87, 3.23, 41.03], [-1.38, 0.38, 41.03], [-15.87, 5.12, 39.87], [-1.38, 2.27, 39.87], [-15.87, 1.32, 38.72], [-1.38, 4.16, 38.72], [-1.38, 0.37, 36.6], [-15.87, 3.22, 36.6], [-1.39, 2.28, 34.58], [-15.87, 5.09, 34.55], [-1.39, 4.16, 33.3], [-15.87, 1.3, 33.39], [-1.39, 0.39, 32.26], [-15.87, 3.15, 32.22], [-1.38, 2.19, 30.25], [-4.6, 2.4, 49.48], [-4.61, 4.15, 47.52], [-3.0, 1.4, 47.58], [-4.61, 0.38, 46.47], [-3.0, 3.25, 46.36], [-4.61, 2.26, 45.2], [-3.0, 5.15, 45.23], [-2.99, 1.32, 43.14], [-4.6, 4.17, 43.14], [-2.99, 3.23, 41.03], [-4.6, 0.38, 41.03], [-2.99, 5.12, 39.87], [-4.6, 2.27, 39.87], [-2.99, 1.32, 38.72], [-4.6, 4.16, 38.72], [-4.6, 0.37, 36.6], [-2.99, 3.22, 36.6], [-4.61, 2.27, 34.58], [-3.0, 5.08, 34.55], [-4.61, 4.15, 33.29], [-2.99, 1.29, 33.4], [-4.6, 0.38, 32.27], [-2.99, 3.14, 32.21], [-4.59, 2.06, 30.23], [-7.82, 2.4, 49.48], [-7.82, 4.15, 47.52], [-6.21, 1.4, 47.58], [-7.82, 0.38, 46.47], [-6.21, 3.25, 46.36], [-7.82, 2.26, 45.2], [-6.21, 5.15, 45.23], [-6.21, 1.32, 43.14], [-7.82, 4.17, 43.14], [-6.21, 3.23, 41.03], [-7.82, 0.38, 41.03], [-6.21, 5.12, 39.87], [-7.82, 2.27, 39.87], [-6.21, 1.32, 38.72], [-7.82, 4.16, 38.72], [-7.82, 0.37, 36.6], [-6.21, 3.22, 36.6], [-7.82, 2.27, 34.58], [-6.22, 5.07, 34.55], [-7.82, 4.15, 33.28], [-6.21, 1.29, 33.4], [-7.82, 0.38, 32.26], [-6.21, 3.13, 32.2], [-7.82, 2.1, 30.22], [-11.04, 2.4, 49.48], [-11.04, 4.15, 47.52], [-9.43, 1.4, 47.58], [-11.04, 0.38, 46.47], [-9.43, 3.25, 46.36], [-11.04, 2.26, 45.2], [-9.43, 5.15, 45.23], [-9.43, 1.32, 43.14], [-11.04, 4.17, 43.14], [-9.43, 3.23, 41.03], [-11.04, 0.38, 41.03], [-9.43, 5.12, 39.87], [-11.04, 2.27, 39.87], [-9.43, 1.32, 38.72], [-11.04, 4.16, 38.72], [-11.04, 0.37, 36.6], [-9.43, 3.22, 36.6], [-11.04, 2.27, 34.58], [-9.43, 5.08, 34.55], [-11.04, 4.16, 33.29], [-9.43, 1.29, 33.4], [-11.04, 0.38, 32.27], [-9.43, 3.13, 32.2], [-11.05, 2.1, 30.24], [-14.26, 2.4, 49.48], [-14.26, 4.15, 47.52], [-12.65, 1.4, 47.58], [-14.26, 0.38, 46.47], [-12.65, 3.25, 46.36], [-14.26, 2.26, 45.2], [-12.65, 5.15, 45.23], [-12.65, 1.32, 43.14], [-14.26, 4.17, 43.14], [-12.65, 3.23, 41.03], [-14.26, 0.38, 41.03], [-12.65, 5.12, 39.87], [-14.26, 2.27, 39.87], [-12.65, 1.32, 38.72], [-14.26, 4.16, 38.72], [-14.26, 0.37, 36.6], [-12.65, 3.22, 36.6], [-14.26, 2.28, 34.58], [-12.65, 5.08, 34.55], [-14.26, 4.17, 33.3], [-12.65, 1.29, 33.4], [-14.26, 0.39, 32.26], [-12.65, 3.14, 32.22], [-14.26, 2.25, 30.25]], "relaxed_positions_A": [[-12.07, 5.63, 6.52], [-12.07, 2.5, 7.15], [-10.06, 1.41, 6.71], [-10.06, 2.89, 8.81], [-10.06, 0.05, 8.7], [-12.07, 4.3, 8.7], [-12.07, 5.68, 10.74], [-12.07, 2.83, 10.75], [-10.06, 1.42, 10.76], [-10.06, 2.84, 12.75], [-10.06, 0.0, 12.75], [-12.07, 4.27, 12.75], [-12.07, 0.0, 14.76], [-12.07, 2.84, 14.76], [-10.06, 1.42, 14.76], [-10.06, 2.84, 16.77], [-10.06, 0.0, 16.77], [-12.07, 4.27, 16.77], [-12.07, 0.0, 18.78], [-12.07, 2.84, 18.78], [-10.06, 1.42, 18.78], [-10.06, 2.84, 20.8], [-10.06, 0.0, 20.8], [-12.07, 4.27, 20.8], [-12.07, -0.01, 22.81], [-12.07, 2.83, 22.79], [-10.06, 1.42, 22.8], [-10.06, 2.88, 24.77], [-10.06, 0.05, 24.86], [-12.07, 4.29, 24.84], [-12.07, 5.59, 27.03], [-12.07, 2.51, 26.4], [-10.05, 1.41, 26.88], [-8.04, 5.63, 6.52], [-8.05, 2.5, 7.15], [-6.03, 1.41, 6.71], [-6.03, 2.89, 8.81], [-6.03, 0.05, 8.7], [-8.05, 4.3, 8.7], [-8.04, 5.68, 10.74], [-8.05, 2.83, 10.75], [-6.03, 1.42, 10.76], [-6.03, 2.84, 12.75], [-6.03, 0.0, 12.75], [-8.05, 4.27, 12.75], [-8.05, 0.0, 14.76], [-8.05, 2.84, 14.76], [-6.03, 1.42, 14.76], [-6.03, 2.84, 16.77], [-6.03, 0.0, 16.77], [-8.05, 4.27, 16.77], [-8.05, 0.0, 18.78], [-8.05, 2.84, 18.78], [-6.03, 1.42, 18.78], [-6.03, 2.84, 20.8], [-6.03, 0.0, 20.8], [-8.05, 4.27, 20.8], [-8.05, -0.01, 22.81], [-8.05, 2.83, 22.79], [-6.04, 1.42, 22.8], [-6.04, 2.88, 24.77], [-6.04, 0.05, 24.87], [-8.05, 4.3, 24.84], [-8.05, 5.59, 27.04], [-8.05, 2.51, 26.4], [-6.04, 1.42, 26.89], [-4.02, 5.63, 6.52], [-4.02, 2.5, 7.15], [-2.01, 1.41, 6.71], [-2.01, 2.89, 8.81], [-2.01, 0.05, 8.7], [-4.02, 4.3, 8.7], [-4.02, 5.68, 10.74], [-4.02, 2.83, 10.75], [-2.01, 1.42, 10.76], [-2.01, 2.84, 12.75], [-2.01, 0.0, 12.75], [-4.02, 4.27, 12.75], [-4.02, 0.0, 14.76], [-4.02, 2.84, 14.76], [-2.01, 1.42, 14.76], [-2.01, 2.84, 16.77], [-2.01, 0.0, 16.77], [-4.02, 4.27, 16.77], [-4.02, 0.0, 18.78], [-4.02, 2.84, 18.78], [-2.01, 1.42, 18.78], [-2.01, 2.84, 20.8], [-2.01, 0.0, 20.8], [-4.02, 4.27, 20.8], [-4.02, -0.01, 22.81], [-4.02, 2.83, 22.79], [-2.01, 1.42, 22.8], [-2.01, 2.88, 24.77], [-2.01, 0.05, 24.86], [-4.03, 4.3, 24.84], [-4.02, 5.59, 27.03], [-4.03, 2.51, 26.4], [-2.02, 1.41, 26.87], [-16.09, 5.63, 6.52], [-16.09, 2.5, 7.15], [-14.08, 1.41, 6.71], [-14.08, 2.89, 8.81], [-14.08, 0.05, 8.7], [-16.09, 4.3, 8.7], [-16.09, 5.68, 10.74], [-16.09, 2.83, 10.75], [-14.08, 1.42, 10.76], [-14.08, 2.84, 12.75], [-14.08, 0.0, 12.75], [0.0, 4.27, 12.75], [-16.09, 0.0, 14.76], [0.0, 2.84, 14.76], [-14.08, 1.42, 14.76], [-14.08, 2.84, 16.77], [-14.08, 0.0, 16.77], [-16.09, 4.27, 16.77], [0.0, 0.0, 18.78], [-16.09, 2.84, 18.78], [-14.08, 1.42, 18.78], [-14.08, 2.84, 20.8], [-14.08, 0.0, 20.8], [0.0, 4.27, 20.8], [-16.09, -0.01, 22.81], [-0.0, 2.83, 22.79], [-14.08, 1.42, 22.8], [-14.08, 2.88, 24.77], [-14.08, 0.05, 24.86], [-0.0, 4.29, 24.84], [-0.0, 5.59, 27.03], [-0.0, 2.51, 26.4], [-14.08, 1.41, 26.87], [-1.38, 2.41, 49.5], [-1.38, 4.16, 47.53], [-15.86, 1.41, 47.6], [-1.38, 0.39, 46.49], [-15.86, 3.26, 46.38], [-1.38, 2.27, 45.22], [-15.86, 5.16, 45.25], [-15.86, 1.33, 43.16], [-1.37, 4.18, 43.16], [-15.86, 3.24, 41.05], [-1.37, 0.39, 41.05], [-15.86, 5.13, 39.89], [-1.37, 2.28, 39.89], [-15.86, 1.33, 38.74], [-1.37, 4.17, 38.74], [-1.37, 0.38, 36.62], [-15.86, 3.23, 36.62], [-1.38, 2.29, 34.54], [-15.86, 5.09, 34.5], [-1.38, 4.17, 33.29], [-15.86, 1.3, 33.42], [-1.38, 0.4, 32.27], [-15.86, 3.15, 32.21], [-1.37, 2.14, 30.34], [-4.6, 2.41, 49.5], [-4.6, 4.16, 47.53], [-2.99, 1.41, 47.6], [-4.6, 0.39, 46.49], [-2.99, 3.26, 46.38], [-4.6, 2.27, 45.22], [-2.99, 5.16, 45.25], [-2.98, 1.33, 43.16], [-4.59, 4.18, 43.16], [-2.98, 3.24, 41.05], [-4.59, 0.39, 41.05], [-2.98, 5.13, 39.89], [-4.59, 2.28, 39.89], [-2.98, 1.33, 38.74], [-4.59, 4.17, 38.74], [-4.59, 0.38, 36.62], [-2.98, 3.23, 36.62], [-4.6, 2.29, 34.53], [-2.99, 5.08, 34.49], [-4.6, 4.17, 33.28], [-2.99, 1.3, 33.42], [-4.59, 0.4, 32.27], [-2.99, 3.14, 32.2], [-4.59, 2.1, 30.33], [-7.81, 2.41, 49.5], [-7.81, 4.16, 47.53], [-6.2, 1.41, 47.6], [-7.82, 0.39, 46.49], [-6.21, 3.26, 46.38], [-7.81, 2.27, 45.22], [-6.2, 5.16, 45.25], [-6.2, 1.33, 43.16], [-7.81, 4.18, 43.16], [-6.2, 3.24, 41.05], [-7.81, 0.39, 41.05], [-6.2, 5.13, 39.89], [-7.81, 2.28, 39.89], [-6.2, 1.33, 38.74], [-7.81, 4.17, 38.74], [-7.81, 0.38, 36.62], [-6.2, 3.23, 36.62], [-7.81, 2.29, 34.53], [-6.21, 5.08, 34.48], [-7.81, 4.17, 33.28], [-6.21, 1.3, 33.41], [-7.82, 0.4, 32.26], [-6.2, 3.14, 32.19], [-7.82, 2.12, 30.32], [-11.03, 2.41, 49.5], [-11.03, 4.16, 47.53], [-9.42, 1.41, 47.6], [-11.03, 0.39, 46.49], [-9.42, 3.26, 46.38], [-11.03, 2.27, 45.22], [-9.42, 5.16, 45.25], [-9.42, 1.33, 43.16], [-11.03, 4.18, 43.16], [-9.42, 3.24, 41.05], [-11.03, 0.39, 41.05], [-9.42, 5.13, 39.89], [-11.03, 2.28, 39.89], [-9.42, 1.33, 38.74], [-11.03, 4.17, 38.74], [-11.03, 0.38, 36.62], [-9.42, 3.23, 36.62], [-11.03, 2.29, 34.53], [-9.42, 5.08, 34.49], [-11.03, 4.17, 33.29], [-9.42, 1.3, 33.41], [-11.03, 0.4, 32.27], [-9.43, 3.14, 32.19], [-11.04, 2.11, 30.34], [-14.25, 2.41, 49.5], [-14.25, 4.16, 47.53], [-12.64, 1.41, 47.6], [-14.25, 0.39, 46.49], [-12.64, 3.26, 46.38], [-14.25, 2.27, 45.22], [-12.64, 5.16, 45.25], [-12.64, 1.33, 43.16], [-14.25, 4.18, 43.16], [-12.64, 3.24, 41.05], [-14.25, 0.39, 41.05], [-12.64, 5.13, 39.89], [-14.25, 2.28, 39.89], [-12.64, 1.33, 38.74], [-14.25, 4.17, 38.74], [-14.25, 0.38, 36.62], [-12.64, 3.23, 36.62], [-14.25, 2.29, 34.54], [-12.64, 5.08, 34.49], [-14.25, 4.17, 33.3], [-12.64, 1.3, 33.42], [-14.25, 0.4, 32.27], [-12.64, 3.15, 32.2], [-14.25, 2.18, 30.34]], "largest_force_eV_per_A": 0.036}, "notes_on_the_results": {"warnings": ["The slab of RbLuO₂ carries a field, by which its levels are put 0.14 eV lower at the interface than in its middle. The values are less sure for that.", "In the slab of RbLuO₂, the elements' potentials have shifted from the bulk's by amounts that differ by 0.39 eV, and their mean places its edges.", "Alone, the slab of RbLuO₂ has states deep in its gap, as a face that isn't fully reconstructed does. Its bare levels, the dipole and the work may therefore be far from a real surface's, and so may the line-up where the crystals hardly bond."]}, "run_times": ["structure search with the learned potential PET-MAD and D3 (252 atoms): 672 s on 16 vCPUs (AMD EPYC).", "r²SCAN+rVV10 potentials and edges of a bulk crystal in our DFT code (3 atoms): 5 s on 16 vCPUs (AMD EPYC).", "HSE06 band edges of a bulk crystal in our DFT code (3 atoms): 6 s on 16 vCPUs (AMD EPYC).", "r²SCAN+rVV10 potentials and edges of a bulk crystal in our DFT code (4 atoms): 2 s on 16 vCPUs (AMD EPYC).", "HSE06 band edges of a bulk crystal in our DFT code (4 atoms): 14 s on 16 vCPUs (AMD EPYC).", "r²SCAN+rVV10 relaxation of a slab in our DFT code, 2 runs (120 to 252 atoms): 1,946 to 21,391 s each on 16 vCPUs (Intel Xeon).", "r²SCAN+rVV10 single point of a slab in our DFT code, 2 runs (120 to 252 atoms): 547 to 6,815 s each on 16 vCPUs (Intel Xeon).", "r²SCAN+rVV10 relaxation of a slab in our DFT code (132 atoms): 153 s on 16 vCPUs (Intel Xeon).", "r²SCAN+rVV10 single point of a slab in our DFT code (132 atoms): 35 s on 16 vCPUs (AMD EPYC)."]}